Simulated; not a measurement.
{"film": "amorphous Ga–Zn oxide (Ga:Zn = 1:1)", "defect": "an oxygen vacancy", "series": "Oxygen vacancies in amorphous Ga–Zn oxide (Ga:Zn = 1:1), from site to site", "method": "Plane-wave PAW DFT in our DFT code, at the one k-point (¼, ¼, ¼) and at the film's own fixed lattice. r²SCAN found the structures, with the middle of a smooth cutoff at 330 eV in the searches and then at 540 eV. HSE06, DD-PBE0 and HISS are single points at those structures, at 510 eV. DD-PBE0 has 1/ε∞ = 0.306 of exact exchange, by the film's calculated ε∞, and HISS is a double range-separated hybrid. An even number of electrons was relaxed without spin, and then tested for a lower magnetic state in r²SCAN, but in the hybrids only at saddles with a narrow gap. \"HSE06, relaxed\" is no single point, but has each structure converged again in HSE06. At each charge DFT relaxed starting structures about the site, and for a full shell that stayed there a learned potential proposed more. The lowest form at the site was taken, which needn't be the lowest in the cell. Where hops were searched, it then settled, step by step, into any lower minimum that it reaches with its electrons kept, either over less than 0.2 eV or, if that minimum is no hop away, by a way no higher than its lowest hop. Values are for the settled form unless they say otherwise. A vacancy lies at that O site of the perfect film which is left over when all O are matched to those by the least movement, so it can move while trapped electrons stay on some of the same metals. An ionised one often settles at another site, and its main level then includes that move. Annealing, which wasn't done, would let an ionised one find lower sites and the glass close up further about it, and so raise its levels. A hop moves an O or H by over 1.5 Å to another site, or changes what an H is bonded to. It keeps any trapped electrons at every minimum and saddle on its way, and in r²SCAN has a barrier back of at least 0.15 eV. Its barrier is r²SCAN's highest saddle over the start, with no zero-point energy or correction for images. Where it has several, those within 0.1 eV of that one were tested too, and some lower ones, as where its prefactor is large. Its rate adds the waiting time over any of them that lengthens the wait by a quarter or more in some method. An untested one may still be the slowest. A rate is along that one way, and counts no time in any minimum but the start. A hop's end may fall further. A single hop may be undone, so these aren't the activation energies of diffusion. Climbing-image nudged elastic bands (NEBs) ran towards the likeliest neighbouring minima. A saddle was sought at each hump, and any that converged was relaxed down both sides, until saddles, or NEBs with no hump, joined the two ends, or a few rounds had run. The lowest hops found are given, with each sort of end in turn. Rates are from harmonic transition-state theory with quantum modes and no thermal expansion, times Skodje and Truhlar's tunnelling factor for a parabolic barrier. A prefactor is one saddle's rate divided by exp(−barrier/kT), so it includes the zero-point energy, which the barrier leaves out. Every method's rate has r²SCAN's prefactor, in which any other mode within 15 cm⁻¹ of zero counts as 15. The modes are the whole cell's, at the lower cutoff. Structures and charges are r²SCAN's. In, Ga and Zn count as bonded to O within 2.65, 2.35 and 2.5 Å, and to H within 2.45, 2.2 and 2.25. A bond to O is broken or made if it passes that by 0.15 Å on both sides. Coordinates are in Å from the O, the vacant site, the H or the middle of two H.", "film's_making": "The film is modelled by 8 cubic, periodic and stoichiometric cells of 162 atoms, with no surface and no hydrogen of their own. A learned potential cooled each from a melt, at 10 K/ps from 1,900 to 700 K, at no pressure. r²SCAN relaxed the cells to zero pressure, though a cube keeps a shear stress of about 1 GPa, and aged them: it put a vacancy (neutral, and +2) or a proton at each O, or a hydride beside each metal atom, relaxed, undid that and relaxed again, and kept any form that was over 0.04 eV lower with no O–O or metal–metal bond. A wider search can still find lower ones. A sputtered or ALD film isn't made so, and its structure may differ.", "known_errors": "At 34 sites r²SCAN's search was repeated with twice the effort and another seed. Of their 50 lowest barriers, 37 stayed within 0.05 eV. The rest moved by a median of 24%, and three several-fold, mostly as the defect began in another form. At the full cutoff and with opposite finite differences, 12 hops' r²SCAN prefactors moved by 0.08 of a decade (root mean square; 20%), but the harmonic approximation itself wasn't tested. Converged again in cells eight times as large, in r²SCAN at the lower cutoff, 61 barriers moved by 0.10 eV (root mean square; 12% of their mean), and most where the defect rearranges the film widely. Nine more had saddles whose filled level lay over r²SCAN's conduction edge or within 0.3 eV of it, and at least four of those ionised. Even with their electrons kept at the defect, the nine fell by 25% on average (17% in HSE06 at those structures), and two by over 75%. At the same structures, 31 r²SCAN barriers differed in VASP by 0.05 eV (root mean square; 6%). Against the RPA at the same structures, 36 barriers of defects with H were on average 12% lower in r²SCAN, and 7 to 8% in HSE06 and DD-PBE0, while HISS's scattered by 12%. For 24 of bare vacancies, the root mean square difference was 5% in HSE06 and DD-PBE0, 10% in r²SCAN and 14% in HISS. ", "lab_check": "We found no measured barrier or rate that is known to be this defect's, so these values are unchecked. Models of films' anneals and transistors' drift that were built on like calculations have missed their tests against measurements.", "cell": {"atoms": "Ga36 Zn36 O90", "side_Å": 12.65, "film's_density_g/cm³": 5.17}, "site": "cell 8, site 138 (Ga2Zn), an O that was chosen at random, apart from its cell's others, but its defect then led to a lower form of the cell, in which it needn't be a typical one", "charges": [{"charge": "+2", "start": {"vacant_O_site_in_the_perfect_film,_which_isn't_the_chosen_one": {"its_metals_(and_how_many_O_each_has)": "Zn at 1.87 Å (4 O), Zn at 2.01 Å (4 O), Zn at 2.01 Å (4 O), Zn at 2.08 Å (4 O)", "Bader_charge_e": -1.28, "electron's_potential_energy_over_the_mean_at_O_eV": 0.33}}, "search": "20 relaxations at neighbouring places, 31 NEBs and 44 saddles, after pooling with another search in this cell", "hops": [{"hop": "the vacancy moves", "saddles_on_the_way": 9, "at_the_highest": "a rearrangement on the way", "film's_change": {"furthest_move": "O by 2.58 Å", "move_over_0.5_Å": "10 O, 3 Zn and 1 Ga", "bonds_broken": "2 Ga–O and 8 Zn–O", "bonds_made": "1 Ga–O and 9 Zn–O"}, "saddle": {"its_unstable_mode_moves_most": "Ga", "moving_O's_metals": "Ga at 1.84 Å (4 O), Zn at 1.96 Å (4 O), Zn at 2.28 Å (4 O)", "atoms_within_3.5_Å_of_the_moving_O_xyz": "O 0.00 0.00 0.00; Ga -0.26 -1.39 -1.17; Zn -1.73 0.33 0.86; Zn 0.61 1.75 -1.33; Ga 1.03 -0.03 2.29; O -0.70 2.75 -0.44; O 1.99 1.34 1.58; O -1.43 -0.85 -2.57; O -1.33 -2.80 -0.65; O 1.54 -1.71 2.20; Ga 3.11 0.87 0.22; O 1.01 -2.48 -1.88; O -1.91 1.79 2.08; O 2.58 1.68 -1.35; O -3.33 0.66 -0.27; O 3.33 -0.99 -0.07; O -2.79 -1.29 1.65", "imaginary_wavenumber_cm⁻¹": 110}, "end": {"metals_about_the_emptied_site": "Ga2Zn"}, "end_over_the_start_eV": {"r²SCAN": 0.76, "HSE06": 0.79, "DD-PBE0": 0.79, "HISS": 0.83, "HSE06, relaxed": 0.79}, "barrier_eV": {"r²SCAN": 1.26, "HSE06": 1.31, "DD-PBE0": 1.33, "HISS": 1.4, "HSE06, relaxed": 1.31}, "barrier's_range_across_methods": {"eV": 0.14, "percent_of_their_mean": 11}, "zero-point_change_eV": 0.0, "other_saddles_that_slow_it": [{"over_r²SCAN's_highest_eV": {"r²SCAN": -0.02, "HSE06": -0.01, "DD-PBE0": 0.01, "HISS": 0.04}, "imaginary_wavenumber_cm⁻¹": 116, "zero-point_change_eV": -0.03, "prefactor_THz": {"100 °C": 16.0, "250 °C": 14.0, "400 °C": 14.0}}], "rates": {"100 °C": {"prefactor_THz": 4.4, "log10_of_the_rate_per_second": {"r²SCAN": -4.4, "HSE06": -5.1, "DD-PBE0": -5.5, "HISS": -6.6, "HSE06, relaxed": -5.1}, "range_in_decades": 2.1}, "250 °C": {"prefactor_THz": 4.5, "log10_of_the_rate_per_second": {"r²SCAN": 0.5, "HSE06": 0.0, "DD-PBE0": -0.3, "HISS": -1.1, "HSE06, relaxed": -0.1}, "range_in_decades": 1.5}, "400 °C": {"prefactor_THz": 4.6, "log10_of_the_rate_per_second": {"r²SCAN": 3.1, "HSE06": 2.8, "DD-PBE0": 2.5, "HISS": 2.0, "HSE06, relaxed": 2.7}, "range_in_decades": 1.2}}, "notes": ["Its rates count the other saddle given too, while the barrier and the prefactor beside them are those of r²SCAN's highest alone. A height over it is from single points at both saddles, as the search left them, with spin tested only at a narrow gap. Relaxed HSE06 takes HSE06's."]}, {"hop": "the vacancy moves", "saddles_on_the_way": 3, "at_the_highest": "a rearrangement on the way", "film's_change": {"furthest_move": "O by 2.40 Å", "move_over_0.5_Å": "7 O, 5 Zn and 1 Ga", "bonds_broken": "4 Ga–O and 4 Zn–O", "bonds_made": "4 Ga–O and 4 Zn–O"}, "saddle": {"its_unstable_mode_moves_most": "O", "moving_O's_metals": "Ga at 1.77 Å (4 O), Zn at 1.85 Å (5 O)", "atoms_within_3.5_Å_of_the_moving_O_xyz": "O 0.00 0.00 0.00; Ga -1.77 0.09 0.05; Zn 1.02 -1.29 -0.85; O -1.96 1.21 1.53; O 1.54 0.00 -2.42; Ga -0.99 -2.29 1.53; O -2.41 -1.61 0.61; O 0.70 -2.72 0.95; Zn -0.60 0.76 2.82; Ga 1.07 1.81 -2.31; O -2.68 0.33 -1.59; O -0.30 -1.27 2.96; O 0.78 2.00 2.46; O 3.09 -1.07 -0.35; O -0.65 1.69 -2.99", "imaginary_wavenumber_cm⁻¹": 81}, "end": {"metals_about_the_emptied_site": "Ga2Zn2"}, "end_over_the_start_eV": {"r²SCAN": 1.91, "HSE06": 2.0, "DD-PBE0": 2.05, "HISS": 2.18, "HSE06, relaxed": 2.0}, "barrier_eV": {"r²SCAN": 2.41, "HSE06": 2.51, "DD-PBE0": 2.53, "HISS": 2.65, "HSE06, relaxed": 2.51}, "barrier's_range_across_methods": {"eV": 0.23, "percent_of_their_mean": 9}, "zero-point_change_eV": -0.01, "rates": {"100 °C": {"prefactor_THz": 14.0, "log10_of_the_rate_per_second": {"r²SCAN": -19.5, "HSE06": -20.7, "DD-PBE0": -21.1, "HISS": -22.6, "HSE06, relaxed": -20.8}, "range_in_decades": 3.2}, "250 °C": {"prefactor_THz": 14.0, "log10_of_the_rate_per_second": {"r²SCAN": -10.1, "HSE06": -11.0, "DD-PBE0": -11.3, "HISS": -12.4, "HSE06, relaxed": -11.1}, "range_in_decades": 2.3}, "400 °C": {"prefactor_THz": 15.0, "log10_of_the_rate_per_second": {"r²SCAN": -4.9, "HSE06": -5.6, "DD-PBE0": -5.8, "HISS": -6.7, "HSE06, relaxed": -5.7}, "range_in_decades": 1.8}}}, {"hop": "the vacancy moves", "saddles_on_the_way": 4, "film's_change": {"furthest_move": "O by 2.56 Å", "move_over_0.5_Å": "6 O, 2 Ga and 2 Zn", "bonds_broken": "4 Ga–O and 2 Zn–O", "bonds_made": "4 Ga–O and 3 Zn–O"}, "saddle": {"its_unstable_mode_moves_most": "Ga", "moving_O's_metals": "Ga at 1.80 Å (4 O), Ga at 1.84 Å (4 O)", "atoms_within_3.5_Å_of_the_moving_O_xyz": "O 0.00 0.00 0.00; Ga -1.03 0.63 -1.33; Ga 0.82 0.41 1.59; Ga 1.13 -1.34 -1.92; O 0.16 0.00 -2.63; Zn 0.33 -2.46 1.07; O 1.62 -1.20 1.84; O -2.55 -0.43 -1.23; O -0.45 0.48 2.96; O 1.79 2.04 1.43; Ga -2.69 -1.54 0.24; O -1.37 -2.82 0.08; O 2.66 -1.71 -1.10; O -1.41 2.16 -2.20", "imaginary_wavenumber_cm⁻¹": 109}, "end": {"metals_about_the_emptied_site": "Ga2Zn"}, "end_over_the_start_eV": {"r²SCAN": 3.08, "HSE06": 3.13, "DD-PBE0": 3.11, "HISS": 3.2, "HSE06, relaxed": 3.12}, "barrier_eV": {"r²SCAN": 3.29, "HSE06": 3.36, "DD-PBE0": 3.35, "HISS": 3.45, "HSE06, relaxed": 3.36}, "barrier's_range_across_methods": {"eV": 0.15, "percent_of_their_mean": 5}, "zero-point_change_eV": 0.03, "rates": {"100 °C": {"prefactor_THz": 3.1, "log10_of_the_rate_per_second": {"r²SCAN": -32.0, "HSE06": -32.9, "DD-PBE0": -32.8, "HISS": -34.1, "HSE06, relaxed": -32.9}, "range_in_decades": 2.1}, "250 °C": {"prefactor_THz": 4.0, "log10_of_the_rate_per_second": {"r²SCAN": -19.1, "HSE06": -19.8, "DD-PBE0": -19.7, "HISS": -20.6, "HSE06, relaxed": -19.8}, "range_in_decades": 1.5}, "400 °C": {"prefactor_THz": 4.4, "log10_of_the_rate_per_second": {"r²SCAN": -12.0, "HSE06": -12.5, "DD-PBE0": -12.4, "HISS": -13.2, "HSE06, relaxed": -12.5}, "range_in_decades": 1.1}}}]}, {"charge": "0", "start": {"vacant_O_site_in_the_perfect_film": {"its_metals_(and_how_many_O_each_has)": "Ga at 1.86 Å (4 O), Ga at 1.88 Å (4 O), Zn at 1.99 Å (4 O)", "Bader_charge_e": -1.31, "electron's_potential_energy_over_the_mean_at_O_eV": -0.63}, "trapped_electrons": {"of_the_highest_filled_level": "Ga with 3 O has 23% (and gains 0.76 e), Zn with 3 O has 20% (and gains 0.42 e)", "closest_of_those_metals": "Ga–Zn at 2.52 Å, against 3.35 in the perfect film"}}, "search": "13 relaxations at neighbouring places, 19 NEBs and 21 saddles", "hops": [{"hop": "the vacancy moves", "saddles_on_the_way": 3, "film's_change": {"furthest_move": "O by 3.26 Å", "move_over_0.5_Å": "3 O, 2 Ga and 1 Zn", "bonds_broken": "3 Ga–O and 3 Zn–O", "bonds_made": "1 Ga–O and 3 Zn–O"}, "saddle": {"its_unstable_mode_moves_most": "O", "moving_O's_metals": "Ga at 1.84 Å (3 O), Zn at 1.97 Å (5 O), Ga at 2.06 Å (4 O)", "atoms_within_3.5_Å_of_the_moving_O_xyz": "O 0.00 0.00 0.00; Ga -1.73 0.28 -0.56; Zn 1.02 -1.36 -1.01; Ga 0.82 1.61 -0.99; Zn 0.36 -1.02 2.48; Zn 0.83 1.65 2.00; O 1.69 0.44 -2.10; O 1.89 -0.03 2.15; O 2.02 2.04 0.39; O -2.29 -1.15 -1.67; O -3.02 0.14 0.78; Zn 3.15 0.38 0.79; O -1.03 2.06 2.45; O 1.31 -3.10 -0.29; O 0.22 -1.79 -2.92", "imaginary_wavenumber_cm⁻¹": 53}, "end": {"trapped_electrons": {"of_the_highest_filled_level": "Zn with 3 O has 21% (and gains 0.48 e), Ga with 3 O has 20% (and gains 0.63 e)", "closest_of_those_metals": "Zn–Ga at 2.45 Å, against 3.20 in the perfect film"}, "metals_about_the_emptied_site": "GaZn2"}, "end_over_the_start_eV": {"r²SCAN": 0.75, "HSE06": 0.75, "DD-PBE0": 0.73, "HISS": 0.62, "HSE06, relaxed": 0.75}, "barrier_eV": {"r²SCAN": 0.94, "HSE06": 0.94, "DD-PBE0": 0.95, "HISS": 0.93, "HSE06, relaxed": 0.94}, "barrier's_range_across_methods": {"eV": 0.01, "percent_of_their_mean": 2}, "zero-point_change_eV": 0.02, "rates": {"100 °C": {"prefactor_THz": 1.6, "log10_of_the_rate_per_second": {"r²SCAN": -0.5, "HSE06": -0.6, "DD-PBE0": -0.6, "HISS": -0.4, "HSE06, relaxed": -0.6}, "range_in_decades": 0.2}, "250 °C": {"prefactor_THz": 1.8, "log10_of_the_rate_per_second": {"r²SCAN": 3.2, "HSE06": 3.2, "DD-PBE0": 3.1, "HISS": 3.3, "HSE06, relaxed": 3.2}, "range_in_decades": 0.1}, "400 °C": {"prefactor_THz": 2.0, "log10_of_the_rate_per_second": {"r²SCAN": 5.3, "HSE06": 5.2, "DD-PBE0": 5.2, "HISS": 5.3, "HSE06, relaxed": 5.2}, "range_in_decades": 0.1}}}]}], "note_on_the_runs": "A run of rough relaxations has up to four, with the time of all and the steps of the longest.", "run_times": ["rough r²SCAN relaxations of a search, in our DFT code, 21 runs (161 atoms): 112 to 805 s each on 4 vCPUs (AMD EPYC, Intel Xeon).", "rough r²SCAN bands, with their saddles and descents, in our DFT code, 65 runs (161 atoms): 181 to 6,808 s each on 4 vCPUs (AMD EPYC, Intel Xeon).", "rough r²SCAN bands, with their saddles and descents, in our DFT code, 44 runs (161 atoms): 183 to 2,232 s each on 8 vCPUs (AMD EPYC, AMD EPYC 9755, Intel Xeon).", "rough r²SCAN bands, with their saddles and descents, in our DFT code, 6 runs (161 atoms): 12 to 52 s each on one H100.", "a rough r²SCAN saddle and its descents, in our DFT code, 9 runs (161 atoms): 173 to 600 s each on 4 vCPUs (AMD EPYC, AMD EPYC 9755, Intel Xeon).", "r²SCAN saddle search and single point, in our DFT code (161 atoms): 253 s on 8 vCPUs (AMD EPYC 9755).", "single points in HSE06, DD-PBE0, HISS, with the search for lower states, in our DFT code, 8 runs (161 atoms): 36 to 49 s each on one H100.", "HSE06 saddle search and single point, in our DFT code, 4 runs (161 atoms): 22 to 39 s each on one H100.", "r²SCAN relaxation and single point, in our DFT code (161 atoms): 531 s on 8 vCPUs (Intel Xeon).", "HSE06 relaxation and single point, in our DFT code, 4 runs (161 atoms): 19 to 30 s each on one H100.", "the whole cell's rough r²SCAN force constants, by finite differences, in our DFT code, 8 runs (161 atoms): 140 to 169 s each on one H100.", "r²SCAN saddle search and single point, in our DFT code, 3 runs (161 atoms): 13 to 21 s each on one H100.", "r²SCAN relaxation and single point, in our DFT code, 3 runs (161 atoms): 12 s each on one H100.", "single points in r²SCAN, HSE06, DD-PBE0, HISS, with the search for lower states, in our DFT code, 4 runs (161 atoms): 41 to 44 s each on one H100."]}